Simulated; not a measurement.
{"series": "The (110) films of RhAl (CsCl type), with O on the upper face", "what_changes": "the thickness", "about": "These values are gathered from the members' own records, and the series may have further members that aren't given here. A pair of members is compared in the methods that have both. The methods disagree on it if two put it in opposite orders, each by more than any stated margin, and it's otherwise too close to tell if one is within that margin. Signs are counted likewise. A percentage is null where the mean size is within the margin. Agreement between methods doesn't show that they're right.", "quantities": [{"quantity": "the ballistic conductance per area along [001], in 1/(fΩ m²)", "methods_and_checks": ["Plane-wave DFT in VASP, for perfect, free-standing cuts through the crystal, relaxed in r²SCAN, and scaled to each other method's lattice. The cover has one atom in each repeat of the bare film, or 8.0 per nm². It's perfectly ordered, so it changes the bands but scatters nothing. Its atoms lie 3.0 Å apart, in rows that are 4.2 Å apart and run at 0° to [001] and 90° to [1-10]. Sizes are nominal. The ballistic conductance counts the open channels at 300 K, and isn't a resistivity. It hasn't been checked against measurements."], "members": [{"member": "0.63 nm, of Al3Rh3O", "r²SCAN": 0.673, "PBEsol": 0.7, "RPBE": 0.651}, {"member": "1.05 nm, of Al5Rh5O", "r²SCAN": 0.612, "PBEsol": 0.617, "RPBE": 0.601}], "agreement": {"margin": 0.01, "all methods": {"on_each_member's_sign": {"agree": 2, "disagree": 0}, "on_each_pair's_order": {"agree": 1, "disagree": 0}}, "PBEsol against r²SCAN": {"on_each_member's_sign": {"agree": 2, "disagree": 0}, "on_each_pair's_order": {"agree": 1, "disagree": 0}, "mean_difference": 0.016, "mean_absolute_difference_as_percent_of_the_mean_size": 2.5, "mean_absolute_difference_in_changes_between_members_as_percent_of_their_mean_size": 36.1}, "RPBE against r²SCAN": {"on_each_member's_sign": {"agree": 2, "disagree": 0}, "on_each_pair's_order": {"agree": 1, "disagree": 0}, "mean_difference": -0.0165, "mean_absolute_difference_as_percent_of_the_mean_size": 2.6, "mean_absolute_difference_in_changes_between_members_as_percent_of_their_mean_size": 18.0}}}, {"quantity": "the ballistic conductance per area along [1-10], in 1/(fΩ m²)", "methods_and_checks": ["Plane-wave DFT in VASP, for perfect, free-standing cuts through the crystal, relaxed in r²SCAN, and scaled to each other method's lattice. The cover has one atom in each repeat of the bare film, or 8.0 per nm². It's perfectly ordered, so it changes the bands but scatters nothing. Its atoms lie 3.0 Å apart, in rows that are 4.2 Å apart and run at 0° to [001] and 90° to [1-10]. Sizes are nominal. The ballistic conductance counts the open channels at 300 K, and isn't a resistivity. It hasn't been checked against measurements."], "members": [{"member": "0.63 nm, of Al3Rh3O", "r²SCAN": 0.366, "PBEsol": 0.381, "RPBE": 0.348}, {"member": "1.05 nm, of Al5Rh5O", "r²SCAN": 0.306, "PBEsol": 0.31, "RPBE": 0.299}], "agreement": {"margin": 0.01, "all methods": {"on_each_member's_sign": {"agree": 2, "disagree": 0}, "on_each_pair's_order": {"agree": 1, "disagree": 0}}, "PBEsol against r²SCAN": {"on_each_member's_sign": {"agree": 2, "disagree": 0}, "on_each_pair's_order": {"agree": 1, "disagree": 0}, "mean_difference": 0.0095, "mean_absolute_difference_as_percent_of_the_mean_size": 2.8, "mean_absolute_difference_in_changes_between_members_as_percent_of_their_mean_size": 18.3}, "RPBE against r²SCAN": {"on_each_member's_sign": {"agree": 2, "disagree": 0}, "on_each_pair's_order": {"agree": 1, "disagree": 0}, "mean_difference": -0.0125, "mean_absolute_difference_as_percent_of_the_mean_size": 3.7, "mean_absolute_difference_in_changes_between_members_as_percent_of_their_mean_size": 18.3}}}, {"quantity": "the adsorption energy over half a molecule, in eV", "methods_and_checks": ["Plane-wave DFT in VASP, for perfect, free-standing cuts through the crystal, relaxed in r²SCAN, and scaled to each other method's lattice. The cover has one atom in each repeat of the bare film, or 8.0 per nm². It's perfectly ordered, so it changes the bands but scatters nothing. Its atoms lie 3.0 Å apart, in rows that are 4.2 Å apart and run at 0° to [001] and 90° to [1-10]. Sizes are nominal. The ballistic conductance counts the open channels at 300 K, and isn't a resistivity. It hasn't been checked against measurements."], "members": [{"member": "0.63 nm, of Al3Rh3O", "r²SCAN": -3.15, "PBEsol": -3.0, "RPBE": -2.65}, {"member": "1.05 nm, of Al5Rh5O", "r²SCAN": -3.2, "PBEsol": -3.05, "RPBE": -2.7}], "agreement": {"margin": 0.03, "all methods": {"on_each_member's_sign": {"agree": 2, "disagree": 0}, "on_each_pair's_order": {"agree": 1, "disagree": 0}}, "PBEsol against r²SCAN": {"on_each_member's_sign": {"agree": 2, "disagree": 0}, "on_each_pair's_order": {"agree": 1, "disagree": 0}, "mean_difference": 0.15, "mean_absolute_difference_as_percent_of_the_mean_size": 4.7, "mean_absolute_difference_in_changes_between_members_as_percent_of_their_mean_size": 0.0}, "RPBE against r²SCAN": {"on_each_member's_sign": {"agree": 2, "disagree": 0}, "on_each_pair's_order": {"agree": 1, "disagree": 0}, "mean_difference": 0.5, "mean_absolute_difference_as_percent_of_the_mean_size": 15.7, "mean_absolute_difference_in_changes_between_members_as_percent_of_their_mean_size": 0.0}}}]}